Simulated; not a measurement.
{"material": "P4/nmm CaHI(001) on Pnma SrHfO₃(010)", "family": "junctions of semiconductors and insulators", "design": {"substrate": "SrHfO3", "film": "CaHI", "fit": 1}, "method": "One abrupt interface between two stoichiometric slabs in vacuum, at 0 K, with the film strained to the substrate. Indices are on the axes of each space group's standard setting. Each crystal was relaxed beforehand in r²SCAN+rVV10 in VASP. The learned potential PET-MAD ranked its faces and endings, and with D3 chose the arrangement, and but for magnetic metals and some other magnets set the film's thinning and inner displacements and each slab's far face, which DFT holds as they are. r²SCAN+rVV10 in our DFT code (PAW, 480 eV, dipole correction) relaxed up to 6 Å on each side of the interface, and the same atoms of each slab alone, for up to three pairs of endings. The values are those of the pair with the highest work of separation less the cost of its two cuts, which is the potential's less what the bare slabs gain in DFT. Band edges are those of the unstrained bulk crystals in HSE06, plus any spin–orbit shift from r²SCAN in VASP, lined up by the atoms' potentials in each slab's middle, and followed to the interface along any field there.", "check_against_measurements": {"summary": "The valence offsets were compared with published measurements on 103 pairs, whatever face was measured, and the conduction offsets on 40, many of them derived from measured gaps. They were 0.91 and 0.93 eV off (root mean square). Half of the valence offsets were within 0.38 eV, but 19 missed by over 1 eV, and the worst by 3.9 eV. Sorted afterwards, those with a face that is said to be made neutral by a partly filled plane, or with a warning of a field, did no better than predicting no change, and those with a gap of over 6 eV were about 1.2 eV off. The work and the dipole are unchecked. About a fifth of the library was added after this comparison: most of its magnets, ordered alloys and semimetals, every crystal of over 24 atoms, and those with Pr, Nd or a noble gas.", "properties": {"valence offset": {"bar": "missed, with a mean error in a change of 0.92 eV, against a bar of 0.35 and 1.76 for predicting no change", "least_change_taken_as_resolved": "0.95 eV"}, "conduction offset": {"bar": "missed, with a mean error in a change of 0.70 eV, against a bar of 0.35 and 1.42 for predicting no change", "least_change_taken_as_resolved": "0.95 eV"}}}, "warnings": ["Nothing tests how far the two crystals would react in time, or whether this interface could be grown. Other faces, endings or oxygen contents can give very different values."], "substrate": {"formula": "SrHfO3", "space_group": "Pnma", "lattice_lengths_A": [5.779, 8.146, 5.761], "face": "(010)", "cells_in_the_ending": 1, "outer_planes_before_relaxing": "Hf₂O₂, O₂ at 0.6 Å, Sr₂O₂ at 2.3 Å", "on_the_relaxed_bare_face": "each element's outermost atom lies at a depth of 0.0 Å for O, 0.3 Å for Hf and 2.1 Å for Sr", "hse06_gap_eV": 5.74, "r2scan_rvv10_gap_without_spin_orbit_coupling_eV": 4.77, "spin_orbit_coupling_included": true, "bare_ionisation_energy_eV": 6.8, "bare_electron_affinity_eV": 1.06}, "film": {"formula": "CaHI", "space_group": "P4/nmm", "lattice_lengths_A": [4.012, 4.012, 8.758], "face": "(001)", "cells_in_the_ending": 1, "outer_planes_before_relaxing": "I, Ca at 1.6 Å, H₂ at 2.8 Å", "on_the_relaxed_bare_face": "each element's outermost atom lies at a depth of 0.0 Å for I, 1.6 Å for Ca and 2.7 Å for H", "note": "The lattice lengths are the unstrained crystal's, and the bare levels the strained film's.", "hse06_gap_eV": 3.91, "r2scan_rvv10_gap_without_spin_orbit_coupling_eV": 3.6, "spin_orbit_coupling_included": true, "bare_ionisation_energy_eV": 6.68, "bare_electron_affinity_eV": 2.76}, "fit": "2 cells of CaHI(001) on 1 of SrHfO₃(010), with [1-10] along [001], in 33.3 Å² and 86 atoms; the film is strained by +1.9% and +1.6% in the plane and −1.9% along its normal", "values": {"valence_offset_eV": -0.57, "conduction_offset_eV": -2.39, "work_of_separation_J_per_m2": 0.4, "shortest_distance_across_A": 3.27, "interface_dipole_eV": -0.69, "alignment": "staggered (type II), with the lower conduction edge in CaHI and the higher valence edge in SrHfO₃"}, "standard_errors": {}, "definitions": {"valence_offset_eV": "The film's valence edge less the substrate's.", "conduction_offset_eV": "The film's conduction edge less the substrate's.", "work_of_separation_J_per_m2": "The energy to part the interface into two relaxed slabs, with the film still strained.", "shortest_distance_across_A": "The shortest distance between an atom of the substrate and one of the film.", "interface_dipole_eV": "How far joining raises the film's levels against the substrate's, from where a common vacuum level puts them."}, "search": ["the learned potential PET-MAD, with D3's dispersion, relaxed 32 placings of 2 pairs of endings, and has a work of separation of 0.53 J/m² for this one", "SrHfO₃ ends, before relaxing and in one cell of its face, in Hf₂O₂, O₂ at 0.6 Å, Sr₂O₂ at 2.3 Å", "CaHI ends, before relaxing and in one cell of its face, in I, Ca at 1.6 Å, H₂ at 2.8 Å"], "other_endings": ["in the same DFT with SrHfO₃ ending in Sr₂O₂, Hf₂O₂ at 1.9 Å, O₂ at 2.3 Å, which ranks 0.11 J/m² behind: valence offset −1.47 eV, conduction offset −3.30 eV, dipole −0.06 eV and work of separation 0.29 J/m², with a bare ionisation energy of 5.27 eV for SrHfO₃ and I–Sr nearest across (its joined cell's furthest atom, of Sr, moved 0.22 Å)"], "bonding": "shortest distance across 3.27 Å (I–Hf, the film's atom first); contacts within 1.17 times their covalent radii and 0.7 Å of both atoms' shortest: I–Hf 6.0 per nm² at 3.27 Å", "structure": {"cell_A": [[5.761, 0.0, 0.0], [0.0, 5.779, 0.0], [0.0, 0.0, 57.6]], "symbols": "Sr Sr O O O O Hf Hf O O Sr Sr O O O O Hf Hf O O Sr Sr O O O O Hf Hf O O Sr Sr O O O O Hf Hf O O Sr Sr O O O O Hf Hf O O I Ca H H Ca I I Ca H H Ca I I Ca H H Ca I I Ca H H Ca I I Ca H H Ca I I Ca H H Ca I", "substrate_atoms": 50, "positions_from_the_learned_potential_A": [[3.0, 0.22, 6.88], [5.65, 3.11, 6.88], [3.24, 2.73, 6.74], [5.4, 5.62, 6.74], [1.18, 1.71, 8.5], [1.71, 4.6, 8.5], [0.01, 0.02, 8.74], [2.87, 2.91, 8.74], [4.58, 4.08, 9.02], [4.07, 1.19, 9.02], [2.9, 5.63, 10.83], [5.74, 2.74, 10.84], [2.5, 2.99, 10.82], [0.39, 0.1, 10.82], [4.14, 1.26, 12.56], [4.5, 4.15, 12.56], [2.88, 2.89, 12.85], [0.0, 0.0, 12.85], [1.62, 4.52, 13.14], [1.26, 1.63, 13.14], [2.85, 0.14, 14.89], [0.03, 3.03, 14.89], [3.27, 2.81, 14.89], [5.37, 5.7, 14.89], [1.26, 1.63, 16.63], [1.62, 4.52, 16.63], [0.0, 0.0, 16.92], [2.88, 2.89, 16.92], [4.5, 4.15, 17.21], [4.14, 1.26, 17.21], [2.91, 5.64, 18.96], [5.73, 2.75, 18.96], [2.49, 2.97, 18.96], [0.39, 0.08, 18.96], [4.11, 1.25, 20.7], [4.53, 4.14, 20.7], [2.86, 2.88, 21.0], [0.01, 5.77, 21.0], [1.69, 4.6, 21.24], [1.19, 1.7, 21.24], [2.87, 0.02, 23.2], [0.01, 2.91, 23.2], [3.2, 2.86, 23.03], [5.44, 5.73, 23.03], [1.44, 1.44, 24.79], [1.45, 4.33, 24.8], [5.73, 5.77, 25.0], [2.91, 2.89, 25.0], [4.32, 4.32, 25.15], [4.32, 1.44, 25.14], [2.88, 5.77, 50.86], [5.76, 5.77, 49.3], [4.32, 1.43, 48.11], [4.31, 4.32, 48.11], [2.88, 5.77, 46.93], [5.76, 5.77, 45.39], [2.88, 5.77, 42.25], [5.76, 5.77, 40.72], [4.32, 1.43, 39.53], [4.32, 4.32, 39.53], [2.88, 5.77, 38.34], [5.76, 5.77, 36.81], [2.88, 5.77, 33.67], [5.75, 5.77, 32.18], [4.31, 1.43, 30.96], [4.31, 4.32, 30.96], [2.87, 5.77, 29.8], [0.0, 5.77, 28.25], [5.76, 2.88, 50.86], [2.88, 2.88, 49.3], [1.44, 4.32, 48.11], [1.43, 1.43, 48.11], [5.76, 2.88, 46.93], [2.88, 2.88, 45.39], [5.76, 2.88, 42.25], [2.88, 2.88, 40.72], [1.43, 4.32, 39.53], [1.44, 1.43, 39.53], [5.76, 2.88, 38.34], [2.88, 2.88, 36.81], [5.76, 2.88, 33.67], [2.87, 2.88, 32.18], [1.43, 4.32, 30.96], [1.43, 1.43, 30.96], [5.75, 2.88, 29.8], [2.86, 2.88, 28.25]], "relaxed_positions_A": [[3.0, 0.22, 6.88], [5.65, 3.11, 6.88], [3.24, 2.73, 6.74], [5.4, 5.62, 6.74], [1.18, 1.71, 8.5], [1.71, 4.6, 8.5], [0.01, 0.02, 8.74], [2.87, 2.91, 8.74], [4.58, 4.08, 9.02], [4.07, 1.19, 9.02], [2.9, 5.63, 10.83], [5.74, 2.74, 10.84], [2.5, 2.99, 10.82], [0.39, 0.1, 10.82], [4.14, 1.26, 12.56], [4.5, 4.15, 12.56], [2.88, 2.89, 12.85], [0.0, 0.0, 12.85], [1.62, 4.52, 13.14], [1.26, 1.63, 13.14], [2.85, 0.14, 14.89], [0.03, 3.03, 14.89], [3.27, 2.81, 14.89], [5.37, 5.7, 14.89], [1.26, 1.63, 16.63], [1.62, 4.52, 16.63], [0.0, 0.0, 16.92], [2.88, 2.89, 16.92], [4.5, 4.15, 17.21], [4.14, 1.26, 17.21], [2.91, 5.64, 18.96], [5.73, 2.75, 18.96], [2.49, 2.97, 18.96], [0.39, 0.08, 18.96], [4.14, 1.27, 20.7], [4.5, 4.16, 20.69], [2.87, 2.88, 20.98], [0.01, 5.77, 20.98], [1.63, 4.53, 21.29], [1.25, 1.64, 21.29], [2.84, 0.06, 23.15], [0.04, 2.94, 23.15], [3.25, 2.86, 23.03], [5.39, 5.75, 23.03], [1.42, 1.47, 24.79], [1.46, 4.36, 24.79], [5.71, 5.79, 24.97], [2.93, 2.91, 24.97], [4.34, 4.33, 25.24], [4.3, 1.44, 25.24], [2.88, 5.77, 50.86], [5.75, 5.78, 49.3], [4.31, 1.44, 48.11], [4.31, 4.33, 48.11], [2.87, 5.77, 46.93], [5.75, 5.77, 45.39], [2.87, 5.77, 42.25], [5.75, 5.77, 40.72], [4.31, 1.44, 39.53], [4.31, 4.33, 39.53], [2.87, 5.77, 38.34], [5.75, 5.77, 36.81], [2.87, 5.77, 33.66], [5.76, 5.77, 32.13], [4.31, 1.44, 30.94], [4.31, 4.33, 30.94], [2.87, 5.77, 29.75], [0.01, 5.77, 28.25], [5.76, 2.89, 50.86], [2.87, 2.89, 49.3], [1.43, 4.33, 48.11], [1.43, 1.44, 48.11], [5.75, 2.88, 46.93], [2.87, 2.88, 45.39], [5.75, 2.88, 42.25], [2.87, 2.88, 40.72], [1.43, 4.33, 39.53], [1.43, 1.44, 39.53], [5.75, 2.88, 38.34], [2.87, 2.88, 36.81], [5.75, 2.88, 33.66], [2.87, 2.88, 32.13], [1.43, 4.33, 30.94], [1.43, 1.44, 30.94], [5.76, 2.88, 29.75], [2.86, 2.88, 28.25]], "largest_force_eV_per_A": 0.009}, "run_times": ["structure search with the learned potential PET-MAD and D3 (86 atoms): 109 s on 16 vCPUs (Intel Xeon).", "r²SCAN+rVV10 potentials and edges of a bulk crystal in our DFT code, 2 runs (6 to 20 atoms): 4 to 13 s each on 16 vCPUs (AMD EPYC).", "HSE06 band edges of a bulk crystal in our DFT code (20 atoms): 32 s on 60 vCPUs (AMD EPYC).", "HSE06 band edges of a bulk crystal in our DFT code (6 atoms): 10 s on 16 vCPUs (AMD EPYC).", "r²SCAN+rVV10 relaxation of a slab in our DFT code, 5 runs (36 to 86 atoms): 62 to 820 s each on 16 vCPUs (Intel Xeon).", "r²SCAN+rVV10 single point of a slab in our DFT code, 5 runs (36 to 86 atoms): 30 to 114 s each on 16 vCPUs (Intel Xeon)."]}